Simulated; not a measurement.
{"title": "Ordered monolayers of R–NH₂ (R = octadecyl) on bare monoclinic ZrO₂(001)", "method": "Plane-wave PAW DFT in VASP 6.6.1, at 0 K with no vibrations. rev-vdW-DF2 relaxed the structures, and r²SCAN+rVV10, optB88-vdW and BEEF-vdW are single points on those. The three vdW-DFs use VASP's recommended PAW datasets at 500 eV, and r²SCAN+rVV10 harder ones at 600 eV. The single points have real-space projectors, a dipole correction and on a metal a finer mesh of k-points than the relaxations. Smearing is Gaussian, of 0.15 eV on a metal and otherwise 0.03, and energies are extrapolated to none. At each density, rigid molecules with extended chains were packed from random starts, the learned potential PET-MAD-S with D3 relaxed and varied the best of those, and DFT relaxed the lowest few. The free molecule is the lowest of up to four conformers, with its chain extended. A second search on the potential began from the lowest arrangements of the heads and their protons that it had found with ethyl tails.", "known_errors": "This kind of calculation missed our marks against measured monolayers, each of which was compared at its measured density, or else at the one with the lowest energy per molecule. For 33 layers the change of work function was off by 0.5 to 0.6 eV (69 to 87%, by the functional), mostly too negative, which is about as poor as guessing one value. Only 8 of those were measured from a clean face, and there rev-vdW-DF2 was off by 0.4 eV (56%). The tilts of 22 were off by 23° (109%), mostly too large. The thicknesses of 13 were off by 18%, and the densities of 18 by 19%, both mostly too small. The energies are unchecked. A second, harder search of 55 random layers found a packing over 0.1 eV lower for 3 of them, by up to 0.3 eV (16%). It moved their changes of work function, which depend strongly on the packing, by about 0.14 eV (12%) on average, and by up to 1.6 eV. Finer k-points moved 16 layers' energies by at most 0.02 eV (0.3% on average). The layer is a perfect crystal with at most three molecules in its cell, on a flat face. So small a cell can space the heads unevenly, which overstates a layer's crowding. A real layer has disordered chains, domains and pinholes, and may rebuild the face, as thiolates do on Cu, Ag and Au by binding adatoms. The search started from the stated form of the head, with acidic protons free to move, so another form may be lower. No barrier to forming the layer, or to its falling apart, was calculated. The energies leave out the entropy that a gas loses on binding, and any solvent, so they don't by themselves say which density forms. ", "face": {"name": "bare monoclinic ZrO₂(001)", "made": "The slab was cut from the bulk crystal, with 4 trilayers, of which the lowest is held. Its back is bare and relaxed. It keeps the lattice constants of r²SCAN+rVV10, and was relaxed again in each layer's own cell.", "reference": "In some cells the clean face takes another form, which in rev-vdW-DF2 lowers its energy by 0.14 eV per nm², and changes its work function by +0.34 eV. The energies and changes of work function all count from that form, whose gain per area and vacuum level are from runs in one such cell."}, "molecule": {"formula": "C₁₈H₃₉N", "smiles": "NCCCCCCCCCCCCCCCCCC", "R": "octadecyl"}, "equation": "R–NH₂ → RNH₂*", "notation": "* marks what is on the face, and a negative energy is downhill from the clean face and the gas. A tilt is from the face's normal, and the thickness runs from the clean face's highest atom to each molecule's highest, both other than H, and is averaged over the cell's molecules. The change of work function is that of the vacuum level over the face, against that under the slab. It leaves out band bending.", "layers": [{"molecules_per_nm²": 3.73, "area_per_molecule_Å²": 26.8, "molecules_in_the_cell": 1, "k_points": "3×3", "energy_of_the_equation_per_molecule_eV": {"rev-vdW-DF2": -2.84, "r²SCAN+rVV10": -2.95, "optB88-vdW": -3.57, "BEEF-vdW": -2.3}, "energy_per_area_in_rev-vdW-DF2_eV_per_nm²": -10.6, "change_of_work_function_eV": {"rev-vdW-DF2": -2.64, "r²SCAN+rVV10": -2.69, "optB88-vdW": -2.66, "BEEF-vdW": -2.65}, "tilt_of_each_tail_degrees": [49], "thickness_Å": 16.2, "gauche_bonds_within_the_cell's_tails": 0, "each_molecule's_bonds_to_the_face_Å": ["N–Zr 2.40"], "packings_relaxed_with_the_potential": 236, "DFT's_other_packings_above_it_eV_per_molecule": [0.01, 0.05]}, {"molecules_per_nm²": 2.48, "area_per_molecule_Å²": 40.2, "molecules_in_the_cell": 2, "k_points": "2×3", "energy_of_the_equation_per_molecule_eV": {"rev-vdW-DF2": -2.78, "r²SCAN+rVV10": -2.86, "optB88-vdW": -3.44, "BEEF-vdW": -2.32}, "energy_per_area_in_rev-vdW-DF2_eV_per_nm²": -6.9, "change_of_work_function_eV": {"rev-vdW-DF2": -1.87, "r²SCAN+rVV10": -1.91, "optB88-vdW": -1.88, "BEEF-vdW": -1.87}, "tilt_of_each_tail_degrees": [63, 62], "thickness_Å": 12.0, "gauche_bonds_within_the_cell's_tails": 0, "each_molecule's_bonds_to_the_face_Å": ["N–Zr 2.33", "N–Zr 2.40"], "packings_relaxed_with_the_potential": 239, "DFT's_other_packings_above_it_eV_per_molecule": [0.12, 0.15], "notes_on_the_results": {"doubts": ["One of the face's O has moved by 1.7 Å under the layer, and the values include that change of the face."]}}], "between_the_densities": {"molecules_per_nm²_with_the_lowest_energy_per_molecule": {"rev-vdW-DF2": 3.73, "r²SCAN+rVV10": 3.73, "optB88-vdW": 3.73, "BEEF-vdW": 2.48}, "one_density_is_within_0.05_eV_of_the_lowest_in_every_method": true, "energy_of_each_added_molecule_eV": {"from 2.48 to 3.73 per nm²": {"rev-vdW-DF2": -3.0, "r²SCAN+rVV10": -3.1, "optB88-vdW": -3.8, "BEEF-vdW": -2.3}}, "note": "An added molecule's energy is a small difference between two layers, which magnifies their errors several times."}, "structure_of_one_layer": {"molecules_per_nm²": 3.73, "cell_Å": [[5.128, 0.0, 0.0], [0.0, 5.232, 0.0], [0.0, 0.0, 54.0]], "atoms_Å": ["O 4.07 3.73 1.00 held", "O 1.31 1.07 1.24 held", "Zr 2.83 5.00 1.90 held", "Zr 0.12 2.43 2.08 held", "O 1.55 3.73 2.69 held", "O 3.70 1.30 2.99 held", "O 3.97 3.99 3.61", "O 0.92 1.59 4.00", "Zr 2.51 2.83 4.51", "Zr 4.82 0.22 4.83", "O 1.27 4.21 5.32", "O 3.25 1.31 5.78", "O 3.65 3.87 6.24", "O 0.49 0.99 6.71", "Zr 2.11 4.99 7.17", "Zr 4.38 2.37 7.53", "O 0.89 3.57 7.95", "O 2.87 1.25 8.45", "O 3.27 3.94 8.97", "O 0.13 1.56 9.41", "Zr 1.66 2.80 9.84", "Zr 4.01 0.21 10.20", "O 0.61 4.28 10.69", "O 2.83 1.67 11.09", "N -1.75 -0.89 12.23", "C -0.78 -0.86 13.35", "C -0.27 0.54 13.69", "C 0.71 0.47 14.87", "C 1.26 1.82 15.33", "C 2.23 1.68 16.50", "C 2.75 3.01 17.05", "C 3.74 2.84 18.20", "C 4.27 4.17 18.74", "C 5.26 4.01 19.90", "C 5.80 5.33 20.42", "C 6.78 5.17 21.58", "C 7.33 6.50 22.11", "C 8.31 6.33 23.27", "C 8.86 7.66 23.80", "C 9.83 7.49 24.96", "C 10.38 8.81 25.50", "C 11.36 8.64 26.66", "C 11.88 9.97 27.20", "H -1.94 -1.89 12.02", "H -2.64 -0.45 12.49", "H 0.07 -1.48 13.04", "H -1.22 -1.32 14.25", "H 0.24 0.98 12.81", "H -1.12 1.21 13.93", "H 1.55 -0.19 14.60", "H 0.21 -0.02 15.73", "H 0.42 2.48 15.62", "H 1.77 2.32 14.48", "H 3.09 1.05 16.20", "H 1.73 1.12 17.32", "H 1.89 3.63 17.38", "H 3.23 3.58 16.23", "H 4.59 2.21 17.87", "H 3.26 2.28 19.02", "H 4.77 4.72 17.91", "H 3.43 4.80 19.06", "H 4.76 3.46 20.72", "H 6.10 3.36 19.58", "H 6.31 5.87 19.59", "H 4.96 5.98 20.73", "H 6.28 4.63 22.41", "H 7.62 4.52 21.27", "H 6.49 7.15 22.42", "H 7.83 7.04 21.28", "H 9.15 5.69 22.95", "H 7.81 5.79 24.09", "H 8.02 8.30 24.11", "H 9.37 8.20 22.97", "H 9.33 6.94 25.78", "H 10.68 6.84 24.65", "H 9.54 9.45 25.82", "H 10.88 9.36 24.68", "H 10.86 8.08 27.48", "H 12.21 8.01 26.34", "H 11.05 10.60 27.58", "H 12.39 10.55 26.41", "H 12.59 9.83 28.03"]}, "run_times": ["rev-vdW-DF2 relaxation of a molecule in VASP, with the learned potential PET-MAD-S choosing the steps, 2 runs (58 atoms): 467 to 495 s each on 32 vCPUs (AMD EPYC).", "single points of a molecule in VASP, in rev-vdW-DF2, optB88-vdW, BEEF-vdW (58 atoms): 461 s on 32 vCPUs (AMD EPYC).", "single points of a molecule in VASP, in r²SCAN+rVV10 (58 atoms): 605 s on 32 vCPUs (AMD EPYC).", "search over packings with the learned potential PET-MAD-S and D3, 6 runs (34 to 82 atoms): 137 to 455 s each on 16 vCPUs (AMD EPYC, Intel Xeon).", "rev-vdW-DF2 relaxation in VASP, with the learned potential PET-MAD-S choosing the steps, 8 runs (72 to 188 atoms): 541 to 2,734 s each on 32 vCPUs (AMD EPYC, Intel Xeon).", "rev-vdW-DF2 relaxation in VASP, with the learned potential PET-MAD-S choosing the steps, 2 runs (24 atoms): 331 to 459 s each on 16 vCPUs (Intel Xeon).", "single points in VASP, in rev-vdW-DF2, optB88-vdW, BEEF-vdW, 3 runs (72 to 188 atoms): 289 to 2,301 s each on 32 vCPUs (AMD EPYC).", "single points in VASP, in r²SCAN+rVV10, 4 runs (24 to 188 atoms): 242 to 3,060 s each on 32 vCPUs (AMD EPYC, Intel Xeon).", "single points in VASP, in rev-vdW-DF2, with spin, 2 runs (82 to 188 atoms): 405 to 2,118 s each on 32 vCPUs (AMD EPYC, Intel Xeon).", "single points in VASP, in rev-vdW-DF2, optB88-vdW, BEEF-vdW (24 atoms): 437 s on 16 vCPUs (Intel Xeon).", "search over packings with the learned potential PET-MAD-S and D3, 7 runs (92 to 188 atoms): 364 to 1,000 s each on 32 vCPUs (AMD EPYC, Intel Xeon)."]}